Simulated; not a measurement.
{"formula": "NbMnB", "space_group": "P-62m", "property": "Bader charges", "method": {"name": "r²SCAN, with Bader's analysis of the density", "program": "our DFT code", "known_error": "In our tests on over 100 crystals, our DFT code's and VASP's mean charges of an element differed by 0.01 e in the median, and by about 0.3 e at most, in perchlorates, where our DFT code's match a calculation with all the electrons."}, "notes": ["Sites are numbered by element in the order of the structure's list, and are given only where an element's atoms differ by 0.05 e or more.", "A Bader charge is not an oxidation state: in a salt it's usually smaller, and in an alloy it also counts how the atoms share the space.", "Our own script averages the atoms' charges, and gives any maximum of the density on a bond between two like atoms of a non-metal or metalloid to those atoms.", "Electrons between the atoms, as in an electride, count as an atom's unless the density has a maximum there."], "caution": "The crystal's structure or ground state is in some doubt; see the notes after the results.", "values": {"mean_charges_e": {"Nb": 1.28, "Mn": -0.01, "B": -1.27}, "charges_of_unlike_sites_e": {"B1": -1.05, "B2": -1.38}, "mean_basin_volumes_Å3": {"Nb": 11.9, "Mn": 10.8, "B": 10.3}}, "structure": {"cell": {"a": 6.11, "c": 3.068}, "sites": [["Nb", "3f", 0.4083, 0, 0], ["Mn", "3g", 0.7541, 0, 0.5], ["B", "1a", 0, 0, 0], ["B", "2d", "1/3", "2/3", 0.5]], "relaxed_in": "r²SCAN", "starting_structure": "a guess, made by putting other elements into another crystal's structure, and relaxing or resizing it with learned potentials"}, "ground_state": {"method": "r²SCAN", "program": "our DFT code", "energy_above_hull_meV_per_atom": 69, "magnetic_order": "none"}, "notes_on_the_results": {"notes": ["The remaining notes are on the crystal's structure and ground state.", "Learned potentials relaxed some other structures of this formula and put them higher, and DFT didn't calculate them, so one may still be lower."]}, "run_times": {"this_property": ["Our DFT code, r²SCAN single point with Bader charges (9 atoms, 1,024 k-points): 46 s on 4 vCPUs (Intel Xeon)."]}}